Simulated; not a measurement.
{"material": "Pnnm Pd₂B(101) on I4/mmm RbAgO(101)", "family": "metals on semiconductors and insulators", "design": {"substrate": "RbAgO", "film": "Pd2B", "fit": 1}, "method": "One abrupt interface between two stoichiometric slabs in vacuum, at 0 K, with the film strained to the substrate. Indices are on the axes of each space group's standard setting. Each crystal was relaxed beforehand in r²SCAN+rVV10 in VASP. The learned potential PET-MAD ranked its faces and endings, and with D3 chose the arrangement, and but for magnetic metals and some other magnets set the film's thinning and inner displacements and each slab's far face, which DFT holds as they are. r²SCAN+rVV10 in our DFT code (PAW, 480 eV, dipole correction) relaxed up to 6 Å on each side of the interface, and the same atoms of each slab alone, for up to three pairs of endings. The values are those of the pair with the highest work of separation less the cost of its two cuts, which is the potential's less what the bare slabs gain in DFT. Band edges are those of the unstrained bulk crystals in HSE06, plus any spin–orbit shift from r²SCAN in VASP, lined up by the atoms' potentials in each slab's middle, and followed to the interface along any field there.", "check_against_measurements": {"summary": "The barriers were compared with published measurements on 249 pairs, whatever face was measured and with a pair's two barriers related by its measured gap, and were 0.45 eV off for electrons and 0.53 for holes (root mean square), with the largest misses on wide gaps. Their differences between two substrates under one metal beat predicting none, though for electrons only narrowly without the gaps of over 5 eV, but those between two metals on one substrate didn't: they were 0.44 eV off against 0.38, though 70% of those measured at 0.2 eV or more had the right sign. The works were compared with those of 62 pairs, mostly from liquid drops on ceramics or glass and then raised by 28% (the median by which the solid metals' calculated surface energies exceed their liquids' measured surface tensions), and were 0.76 J/m² too high on average, most of all on nitrides, SiC and diamond, and their differences were worse than predicting none (1.04 against 0.54 J/m²). The dipole is unchecked. Where two metals' barriers were calculated to differ by 0.65 eV or more, the measured difference was typically a third of that, so a ranking of metals is the calculation's, and may not hold in real contacts. The 25 electron barriers that were calculated at 0.6 eV or less, with 1.5 eV or more for holes, were 0.5 eV too low on average. About a fifth of the library was added after this comparison: most of its magnets, ordered alloys and semimetals, every crystal of over 24 atoms, and those with Pr, Nd or a noble gas. Eleven electron barriers with those metals, seven of them Cr's, were then 0.77 eV off, or 0.43 without Cr on BN, which was 2.2 eV too low. Three more were stopped unfinished.", "properties": {"electron barrier": {"bar": "missed, with an error in a change of substrate of 0.63 eV, against a bar of 0.40 and 1.31 for predicting no change", "least_change_taken_as_resolved": "0.65 eV"}, "hole barrier": {"bar": "missed, with an error in a change of substrate of 0.80 eV, against a bar of 0.40 and 1.71 for predicting no change", "least_change_taken_as_resolved": "0.8 eV"}}, "failed": {"a barrier's change between two metals on one substrate": "an error of 0.44 eV, against a bar of 0.40 and 0.38 for predicting no change", "work of separation": "an error in a change of 1.04 J/m², against a bar of 0.45 and 0.54 for predicting no change"}}, "known_limit": "Against measurements of liquid metals on crystals with a gap, this method's works of separation did worse than predicting no change. They are those of ideal, clean faces, and can be many times the measured ones, above all on diamond, SiC and nitrides. Our DFT code often warns that a k-mesh, which is shifted off Γ, lacks the crystal's symmetry. For 107 bulk crystals with that warning, the HSE06 gaps were within 0.1 eV of VASP's. Its effect on the slabs is untested.", "warnings": ["Nothing tests how far the two crystals would react in time, or whether this interface could be grown. Other faces, endings or oxygen contents can give very different values."], "caution": "Some of these results are doubtful; see the notes after them.", "substrate": {"formula": "RbAgO", "space_group": "I4/mmm", "lattice_lengths_A": [9.968, 9.968, 5.746], "face": "(101)", "cells_in_the_ending": 1, "outer_planes_before_relaxing": "Rb, O at 1.0 Å, RbAg₂ at 1.7 Å, O₂ at 2.5 Å (the cut goes through a plane of Rb₂, and leaves it partly filled, with Rb)", "on_the_relaxed_bare_face": "each element's outermost atom lies at a depth of 0.0 Å for Rb, 1.0 Å for O and 1.6 Å for Ag", "hse06_gap_eV": 2.88, "r2scan_rvv10_gap_without_spin_orbit_coupling_eV": 1.83, "spin_orbit_coupling_included": true, "bare_ionisation_energy_eV": 3.55, "bare_electron_affinity_eV": 0.67}, "film": {"formula": "Pd2B", "space_group": "Pnnm", "lattice_lengths_A": [4.702, 5.133, 3.137], "face": "(101)", "cells_in_the_ending": 1, "outer_planes_before_relaxing": "Pd₂, B₂ at 0.7 Å, Pd₂ at 1.3 Å, Pd₂ at 2.6 Å", "on_the_relaxed_bare_face": "each element's outermost atom lies at a depth of 0.0 Å for Pd and 0.4 Å for B", "note": "The lattice lengths are the unstrained crystal's, and the bare levels the strained film's.", "bare_work_function_eV": 5.2}, "fit": "2 cells of Pd₂B(101) on 1 of RbAgO(101), with [11-1] along [1-1-1], in 57.3 Å² and 108 atoms; the film is strained by +1.8% and −2.9% in the plane and +1.0% along its normal", "values": {"electron_barrier_eV": 1.58, "hole_barrier_eV": 1.3, "work_of_separation_J_per_m2": 0.94, "shortest_distance_across_A": 2.01, "interface_dipole_eV": 2.95}, "standard_errors": {}, "definitions": {"electron_barrier_eV": "The substrate's conduction edge less the Fermi level.", "hole_barrier_eV": "The Fermi level less the substrate's valence edge.", "work_of_separation_J_per_m2": "The energy to part the interface into two relaxed slabs, with the film still strained.", "shortest_distance_across_A": "The shortest distance between an atom of the substrate and one of the film.", "interface_dipole_eV": "How far joining raises the film's levels against the substrate's, from where a common vacuum level puts them."}, "search": ["the learned potential PET-MAD, with D3's dispersion, relaxed 32 placings, and has a work of separation of 0.92 J/m² for this one", "RbAgO ends, before relaxing and in one cell of its face, in Rb, O at 1.0 Å, RbAg₂ at 1.7 Å, O₂ at 2.5 Å (the cut goes through a plane of Rb₂, and leaves it partly filled, with Rb)", "Pd₂B ends, before relaxing and in one cell of its face, in Pd₂, B₂ at 0.7 Å, Pd₂ at 1.3 Å, Pd₂ at 2.6 Å"], "other_endings": [], "bonding": "shortest distance across 2.01 Å (Pd–O, the film's atom first); contacts within 1.17 times their covalent radii and 0.7 Å of both atoms' shortest: Pd–O 1.7 per nm² at 2.01 Å, B–Ag 1.7 per nm² at 2.21 Å, Pd–Ag 3.5 per nm² at 2.72–2.80 Å, B–Rb 1.7 per nm² at 3.09 Å, Pd–Rb 5.2 per nm² at 3.25–3.58 Å", "structure": {"cell_A": [[7.611, 0.0, 0.0], [1.084, 7.534, 0.0], [0.0, 0.0, 46.08]], "symbols": "Rb O Rb Ag Ag O O Ag Ag Rb O Rb Rb O Rb Ag Ag O O Ag Ag Rb O Rb Rb O Rb Ag Ag O O Ag Ag Rb O Rb Rb O Rb Ag Ag O O Ag Ag Rb O Rb Pd Pd B B Pd Pd Pd Pd B B Pd Pd Pd Pd B B Pd Pd Pd Pd B B Pd Pd Pd Pd B B Pd Pd Pd Pd B B Pd Pd Pd Pd B B Pd Pd Pd Pd B B Pd Pd Pd Pd B B Pd Pd Pd Pd B B Pd Pd", "substrate_atoms": 48, "positions_from_the_learned_potential_A": [[5.35, 2.73, 6.9], [5.79, 4.98, 7.99], [1.99, 1.78, 8.54], [7.66, 4.67, 8.69], [5.74, 6.93, 8.54], [1.92, 4.35, 9.44], [4.64, 1.37, 9.18], [6.52, 1.05, 9.99], [1.91, 6.3, 10.08], [4.49, 4.0, 10.29], [0.79, 0.72, 10.76], [3.4, 0.49, 11.8], [0.94, 3.29, 11.87], [3.53, 3.06, 12.87], [8.55, 7.41, 13.38], [5.42, 2.77, 13.59], [3.52, 4.97, 13.59], [7.32, 2.51, 14.31], [3.53, 6.88, 14.31], [5.42, 6.62, 15.04], [7.33, 4.42, 15.04], [2.29, 1.99, 15.24], [7.32, 6.34, 15.76], [2.29, 6.12, 16.8], [6.38, 1.4, 16.8], [1.36, 1.18, 17.85], [6.38, 5.53, 18.36], [3.25, 0.9, 18.56], [1.35, 3.09, 18.56], [5.15, 0.63, 19.29], [1.36, 5.0, 19.29], [3.25, 4.74, 20.02], [5.16, 2.54, 20.02], [0.12, 0.11, 20.22], [5.15, 4.46, 20.74], [7.72, 4.17, 21.8], [5.32, 7.05, 21.74], [7.86, 6.84, 22.74], [4.51, 3.33, 23.59], [2.22, 6.5, 23.19], [7.04, 1.15, 23.65], [4.01, 6.07, 24.06], [7.27, 2.97, 24.55], [0.35, 1.7, 26.24], [2.83, 0.36, 25.02], [6.46, 5.81, 25.1], [2.98, 2.26, 25.66], [1.94, 4.58, 25.52], [6.8, 1.93, 39.18], [2.06, 3.0, 39.18], [1.1, 1.21, 38.8], [1.63, 5.0, 38.8], [7.38, 4.38, 38.11], [1.31, 6.99, 38.11], [2.24, 4.56, 36.75], [0.76, 1.88, 36.76], [4.15, 3.88, 36.14], [7.97, 3.87, 36.14], [6.08, 3.22, 35.47], [7.6, 5.87, 35.46], [0.94, 3.4, 34.16], [3.79, 4.53, 34.17], [2.85, 2.74, 33.5], [6.66, 2.74, 33.5], [1.5, 5.85, 32.84], [6.26, 4.73, 32.84], [7.24, 2.24, 31.55], [2.45, 3.39, 31.55], [1.56, 1.6, 30.87], [2.09, 5.39, 30.87], [7.79, 4.69, 30.31], [1.72, 7.39, 30.21], [2.66, 4.83, 28.9], [1.16, 2.32, 28.92], [0.3, 0.56, 28.14], [0.68, 4.29, 28.32], [6.48, 3.56, 27.7], [7.96, 6.29, 27.94], [3.54, 5.69, 39.18], [6.41, 6.77, 39.18], [5.45, 4.98, 38.8], [4.89, 1.23, 38.8], [3.03, 0.62, 38.11], [4.57, 3.22, 38.11], [5.5, 0.79, 36.75], [5.11, 5.64, 36.76], [7.42, 0.11, 36.14], [3.62, 0.1, 36.14], [2.82, 6.99, 35.47], [3.25, 2.1, 35.46], [5.29, 7.17, 34.16], [7.05, 0.76, 34.17], [7.2, 6.51, 33.5], [3.39, 6.51, 33.5], [4.76, 2.08, 32.84], [1.91, 0.96, 32.84], [3.97, 6.04, 31.53], [6.81, 7.14, 31.53], [5.86, 5.36, 30.87], [5.35, 1.59, 30.88], [3.48, 0.93, 30.22], [4.93, 3.57, 30.23], [5.96, 1.15, 28.9], [5.41, 5.96, 28.87], [4.54, 4.11, 28.22], [4.1, 0.44, 28.22], [3.26, 7.31, 27.69], [3.69, 2.34, 27.58]], "relaxed_positions_A": [[5.35, 2.73, 6.9], [5.79, 4.98, 7.99], [1.99, 1.78, 8.54], [7.66, 4.67, 8.69], [5.74, 6.93, 8.54], [1.92, 4.35, 9.44], [4.64, 1.37, 9.18], [6.52, 1.05, 9.99], [1.91, 6.3, 10.08], [4.49, 4.0, 10.29], [0.79, 0.72, 10.76], [3.4, 0.49, 11.8], [0.94, 3.29, 11.87], [3.53, 3.06, 12.87], [8.55, 7.41, 13.38], [5.42, 2.77, 13.59], [3.52, 4.97, 13.59], [7.32, 2.51, 14.31], [3.53, 6.88, 14.31], [5.42, 6.62, 15.04], [7.33, 4.42, 15.04], [2.29, 1.99, 15.24], [7.32, 6.34, 15.76], [2.29, 6.12, 16.8], [6.38, 1.4, 16.8], [1.36, 1.18, 17.85], [6.38, 5.53, 18.36], [3.25, 0.9, 18.56], [1.35, 3.09, 18.56], [5.15, 0.63, 19.29], [1.36, 5.0, 19.29], [3.25, 4.74, 20.02], [5.16, 2.54, 20.02], [0.12, 0.11, 20.22], [5.15, 4.46, 20.74], [7.75, 4.16, 21.78], [5.26, 7.06, 21.73], [7.8, 6.83, 22.72], [4.53, 3.41, 23.47], [2.14, 6.52, 23.24], [6.95, 1.15, 23.61], [3.93, 6.1, 24.1], [7.2, 2.93, 24.55], [-0.03, 1.61, 26.28], [2.81, 0.41, 25.03], [6.4, 5.81, 25.08], [3.25, 2.29, 25.61], [1.88, 4.43, 25.45], [6.81, 1.93, 39.2], [2.07, 3.0, 39.21], [1.11, 1.21, 38.83], [1.64, 5.0, 38.82], [7.38, 4.38, 38.13], [1.32, 6.99, 38.13], [2.25, 4.56, 36.77], [0.77, 1.88, 36.78], [4.16, 3.88, 36.16], [7.98, 3.87, 36.16], [6.09, 3.22, 35.49], [7.61, 5.87, 35.49], [0.95, 3.4, 34.18], [3.8, 4.53, 34.19], [2.86, 2.74, 33.53], [6.67, 2.74, 33.53], [1.51, 5.85, 32.87], [6.27, 4.73, 32.86], [7.26, 2.24, 31.56], [2.47, 3.4, 31.57], [1.58, 1.62, 30.87], [2.11, 5.4, 30.89], [7.81, 4.71, 30.31], [1.78, 7.39, 30.2], [2.67, 4.85, 28.92], [1.16, 2.33, 28.91], [0.32, 0.54, 28.18], [0.72, 4.34, 28.32], [6.49, 3.64, 27.74], [7.96, 6.31, 27.89], [3.55, 5.69, 39.2], [6.42, 6.77, 39.21], [5.46, 4.98, 38.83], [4.9, 1.23, 38.82], [3.04, 0.62, 38.13], [4.58, 3.22, 38.13], [5.51, 0.79, 36.77], [5.12, 5.64, 36.78], [7.43, 0.11, 36.16], [3.63, 0.1, 36.16], [2.82, 6.99, 35.49], [3.26, 2.1, 35.49], [5.29, 7.17, 34.18], [7.06, 0.76, 34.19], [7.21, 6.51, 33.53], [3.4, 6.51, 33.53], [4.77, 2.08, 32.87], [1.92, 0.96, 32.86], [4.0, 6.05, 31.56], [6.85, 7.15, 31.54], [5.88, 5.36, 30.89], [5.37, 1.59, 30.89], [3.49, 0.96, 30.19], [4.96, 3.57, 30.24], [5.99, 1.17, 28.92], [5.42, 5.99, 28.92], [4.55, 4.17, 28.23], [4.16, 0.43, 28.21], [3.29, 7.36, 27.7], [3.78, 2.35, 27.55]], "largest_force_eV_per_A": 0.046}, "notes_on_the_results": {"warnings": ["RbAgO's bare levels, and so the dipole, are those of its partly filled plane, and may be far from a real surface's. So may the line-up, where the crystals hardly bond.", "The joined cell has rearranged, moving an atom of Ag in RbAgO by 2.1 Å, and another search could end elsewhere.", "The crystals have begun to react or mix, and the values include that. These atoms have lost at least half of their shortest bonds to their own crystal, and are bonded to the other: 1 Ag of RbAgO (from O to B) and 1 O of RbAgO (from Ag to Pd)."]}, "run_times": ["structure search with the learned potential PET-MAD and D3 (108 atoms): 221 s on 16 vCPUs (AMD EPYC).", "r²SCAN+rVV10 potentials and edges of a bulk crystal in our DFT code (12 atoms): 6 s on 16 vCPUs (AMD EPYC).", "HSE06 band edges of a bulk crystal in our DFT code (12 atoms): 18 s on 16 vCPUs (AMD EPYC).", "r²SCAN+rVV10 relaxation of a slab in our DFT code, 3 runs (48 to 108 atoms): 48 to 227 s each on 16 vCPUs (AMD EPYC, Intel Xeon).", "r²SCAN+rVV10 single point of a slab in our DFT code, 3 runs (48 to 108 atoms): 33 to 196 s each on 16 vCPUs (AMD EPYC)."]}